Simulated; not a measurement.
{"material": "I4₁/amd HfSiO₄(100) on Fm-3m GeTe(110)", "family": "junctions of semiconductors and insulators", "design": {"substrate": "GeTe Fm-3m", "film": "HfSiO4", "fit": 1}, "method": "One abrupt interface between two stoichiometric slabs in vacuum, at 0 K, with the film strained to the substrate. Indices are on the axes of each space group's standard setting. Each crystal was relaxed beforehand in r²SCAN+rVV10 in VASP. The learned potential PET-MAD ranked its faces and endings, and with D3 chose the arrangement, and but for magnetic metals and some other magnets set the film's thinning and inner displacements and each slab's far face, which DFT holds as they are. r²SCAN+rVV10 in our DFT code (PAW, 480 eV, dipole correction) relaxed up to 6 Å on each side of the interface, and the same atoms of each slab alone, for up to three pairs of endings. The values are those of the pair with the highest work of separation less the cost of its two cuts, which is the potential's less what the bare slabs gain in DFT. Band edges are those of the unstrained bulk crystals in HSE06, plus any spin–orbit shift from r²SCAN in VASP, lined up by the atoms' potentials in each slab's middle, and followed to the interface along any field there.", "check_against_measurements": {"summary": "The valence offsets were compared with published measurements on 103 pairs, whatever face was measured, and the conduction offsets on 40, many of them derived from measured gaps. They were 0.91 and 0.93 eV off (root mean square). Half of the valence offsets were within 0.38 eV, but 19 missed by over 1 eV, and the worst by 3.9 eV. Sorted afterwards, those with a face that is said to be made neutral by a partly filled plane, or with a warning of a field, did no better than predicting no change, and those with a gap of over 6 eV were about 1.2 eV off. The work and the dipole are unchecked. About a fifth of the library was added after this comparison: most of its magnets, ordered alloys and semimetals, every crystal of over 24 atoms, and those with Pr, Nd or a noble gas.", "properties": {"valence offset": {"bar": "missed, with a mean error in a change of 0.92 eV, against a bar of 0.35 and 1.76 for predicting no change", "least_change_taken_as_resolved": "0.95 eV"}, "conduction offset": {"bar": "missed, with a mean error in a change of 0.70 eV, against a bar of 0.35 and 1.42 for predicting no change", "least_change_taken_as_resolved": "0.95 eV"}}}, "known_limit": "Our DFT code often warns that a k-mesh, which is shifted off Γ, lacks the crystal's symmetry. For 107 bulk crystals with that warning, the HSE06 gaps were within 0.1 eV of VASP's. Its effect on the slabs is untested.", "warnings": ["Spin–orbit coupling may close or invert GeTe's gap, which these edges don't allow for, so they may be out by a few tenths of an eV.", "Nothing tests whether the two crystals would react, or whether this interface could be grown. Other faces, endings or oxygen contents can give very different values."], "substrate": {"formula": "GeTe", "space_group": "Fm-3m", "lattice_lengths_A": [5.945, 5.945, 5.945], "face": "(110)", "cells_in_the_ending": 1, "outer_planes_before_relaxing": "GeTe, GeTe at 2.1 Å", "hse06_gap_eV": 0.28, "r2scan_rvv10_gap_without_spin_orbit_coupling_eV": 0.12, "spin_orbit_coupling_included": true, "bare_ionisation_energy_eV": 4.57, "bare_electron_affinity_eV": 4.29}, "film": {"formula": "HfSiO4", "space_group": "I4_1/amd", "lattice_lengths_A": [6.557, 6.557, 5.963], "face": "(100)", "cells_in_the_ending": 1, "outer_planes_before_relaxing": "O₂, Hf₂Si₂O₄ at 1.2 Å, O₂ at 2.4 Å", "note": "The lattice lengths are the unstrained crystal's, and the bare levels the strained film's.", "hse06_gap_eV": 7.29, "r2scan_rvv10_gap_without_spin_orbit_coupling_eV": 6.06, "spin_orbit_coupling_included": true, "bare_ionisation_energy_eV": 9.26, "bare_electron_affinity_eV": 1.97}, "fit": "2 cells of HfSiO₄(100) on 3 of GeTe(110), with [001] along [001], in 75.0 Å² and 210 atoms; the film is strained by −0.3% and −3.8% in the plane and +0.9% along its normal", "values": {"valence_offset_eV": -4.72, "conduction_offset_eV": 2.29, "work_of_separation_J_per_m2": 0.66, "shortest_distance_across_A": 2.08, "interface_dipole_eV": -0.02, "alignment": "straddling (type I), with the lower conduction edge in GeTe and the higher valence edge in GeTe"}, "standard_errors": {}, "definitions": {"valence_offset_eV": "The film's valence edge less the substrate's.", "conduction_offset_eV": "The film's conduction edge less the substrate's.", "work_of_separation_J_per_m2": "The energy to part the interface into two relaxed slabs, with the film still strained.", "shortest_distance_across_A": "The shortest distance between an atom of the substrate and one of the film.", "interface_dipole_eV": "How far joining raises the film's levels against the substrate's, from where a common vacuum level puts them."}, "search": ["the learned potential PET-MAD, with D3's dispersion, relaxed 32 placings, and has a work of separation of 0.68 J/m² for this one", "GeTe ends, before relaxing and in one cell of its face, in GeTe, GeTe at 2.1 Å", "HfSiO₄ ends, before relaxing and in one cell of its face, in O₂, Hf₂Si₂O₄ at 1.2 Å, O₂ at 2.4 Å"], "other_endings": [], "bonding": "shortest distance across 2.08 Å (O–Ge, the film's atom first); contacts within 1.17 times their covalent radii and 0.7 Å of both atoms' shortest: O–Ge 1.3 per nm² at 2.08 Å, Hf–Te 4.0 per nm² at 3.18–3.27 Å", "structure": {"cell_A": [[0.0, 5.945, 0.0], [-12.611, 0.0, 0.0], [0.0, 0.0, 56.0]], "symbols": "Ge Te Ge Te Ge Te Ge Te Ge Te Ge Te Ge Te Ge Te Ge Te Ge Te Ge Te Ge Te Ge Te Ge Te Ge Te Ge Te Ge Te Ge Te Ge Te Ge Te Ge Te Ge Te Ge Te Ge Te Ge Te Ge Te Ge Te Ge Te Ge Te Ge Te Ge Te Ge Te Ge Te O O Hf Hf Si Si O O O O O O O O Hf Hf Si Si O O O O O O O O Hf Hf Si Si O O O O O O O O Hf Hf Si Si O O O O O O O O Hf Hf Si Si O O O O O O O O Hf Hf Si Si O O O O O O O O Hf Hf Si Si O O O O O O O O Hf Hf Si Si O O O O O O O O Hf Hf Si Si O O O O O O O O Hf Hf Si Si O O O O O O O O Hf Hf Si Si O O O O O O O O Hf Hf Si Si O O O O O O", "substrate_atoms": 66, "positions_from_the_learned_potential_A": [[-8.4, 0.17, 7.37], [-8.4, 2.89, 7.07], [-6.3, 3.04, 8.96], [-6.3, 5.88, 9.2], [-8.41, 0.19, 11.49], [-8.41, 2.92, 11.41], [-6.31, 2.97, 13.44], [-6.31, 0.0, 13.44], [-8.41, 0.0, 15.54], [-8.41, 2.97, 15.54], [-6.31, 2.97, 17.64], [-6.31, 0.0, 17.64], [-8.41, 0.0, 19.75], [-8.41, 2.97, 19.75], [-6.31, 2.97, 21.85], [-6.31, 0.0, 21.85], [-8.35, 5.81, 23.98], [-8.37, 3.03, 23.95], [-6.31, 2.87, 26.1], [-6.31, 0.06, 25.97], [-8.44, 5.89, 28.15], [-8.49, 3.07, 28.21], [-4.2, 0.17, 7.37], [-4.2, 2.89, 7.07], [-2.1, 3.04, 8.96], [-2.1, 5.88, 9.2], [-4.2, 0.19, 11.49], [-4.2, 2.92, 11.41], [-2.1, 2.97, 13.44], [-2.1, 0.0, 13.44], [-4.2, 0.0, 15.54], [-4.2, 2.97, 15.54], [-2.1, 2.97, 17.64], [-2.1, 0.0, 17.64], [-4.2, 0.0, 19.75], [-4.2, 2.97, 19.75], [-2.1, 2.97, 21.85], [-2.1, 0.0, 21.85], [-4.26, 5.81, 23.98], [-4.24, 3.03, 23.95], [-2.15, 2.89, 26.18], [-2.2, 0.06, 26.09], [-4.18, 5.91, 28.14], [-4.13, 3.06, 28.21], [-12.61, 0.17, 7.37], [-12.61, 2.89, 7.07], [-10.51, 3.04, 8.96], [-10.51, 5.88, 9.2], [-12.61, 0.19, 11.49], [-0.0, 2.92, 11.41], [-10.51, 2.97, 13.44], [-10.51, 0.0, 13.44], [0.0, 0.0, 15.54], [0.0, 2.97, 15.54], [-10.51, 2.97, 17.64], [-10.51, 0.0, 17.64], [0.0, 0.0, 19.75], [0.0, 2.97, 19.75], [-10.51, 2.97, 21.85], [-10.51, 0.0, 21.85], [-12.61, 5.79, 23.85], [-0.0, 3.03, 23.93], [-10.47, 2.88, 26.18], [-10.41, 0.06, 26.09], [-0.0, 5.68, 27.97], [-0.0, 2.93, 28.08], [-3.17, 2.39, 48.93], [-6.32, 3.4, 48.92], [-6.32, 5.08, 47.66], [-3.17, 0.71, 47.66], [-3.17, 3.57, 47.86], [-6.32, 2.22, 47.86], [-4.31, 4.74, 47.87], [-5.17, 1.05, 47.86], [-2.02, 4.74, 47.87], [-1.16, 1.05, 47.87], [-6.32, 3.16, 46.5], [-3.17, 2.63, 46.5], [-0.02, 5.51, 45.64], [-3.17, 0.27, 45.64], [-3.17, 2.2, 44.43], [-0.01, 3.59, 44.43], [-0.02, 0.62, 44.42], [-3.16, 5.17, 44.41], [-1.19, 1.72, 44.42], [-1.99, 4.07, 44.42], [-5.14, 1.71, 44.42], [-4.35, 4.08, 44.42], [-3.15, 0.25, 43.19], [-0.03, 5.54, 43.19], [-3.19, 2.57, 42.34], [-12.6, 3.22, 42.34], [-0.01, 5.15, 41.11], [-3.17, 0.64, 41.11], [-3.16, 3.6, 41.11], [-0.02, 2.19, 41.11], [-4.33, 4.7, 41.11], [-5.16, 1.09, 41.11], [-1.98, 4.69, 41.11], [-1.2, 1.09, 41.11], [-6.3, 3.22, 39.88], [-3.19, 2.57, 39.88], [-0.04, 5.54, 39.03], [-3.14, 0.25, 39.03], [-3.16, 2.17, 37.8], [-0.02, 3.61, 37.8], [-0.01, 0.63, 37.8], [-3.17, 5.16, 37.8], [-1.18, 1.73, 37.8], [-2.0, 4.06, 37.8], [-5.14, 1.72, 37.8], [-4.35, 4.07, 37.8], [-3.15, 0.25, 36.57], [-0.03, 5.54, 36.57], [-3.19, 2.57, 35.72], [-12.6, 3.22, 35.72], [-0.01, 5.15, 34.53], [-3.16, 0.63, 34.53], [-3.17, 3.6, 34.5], [-0.01, 2.19, 34.5], [-4.34, 4.7, 34.46], [-5.14, 1.09, 34.48], [-1.99, 4.68, 34.48], [-1.19, 1.1, 34.49], [-6.32, 3.22, 33.27], [-3.15, 2.55, 33.26], [-0.02, 5.53, 32.4], [-3.12, 0.26, 32.4], [-3.18, 2.16, 31.24], [-6.32, 3.63, 31.27], [-6.32, 0.57, 31.14], [-3.16, 5.16, 31.17], [-1.18, 1.73, 31.12], [-2.0, 4.03, 31.08], [-5.16, 1.72, 31.13], [-4.33, 4.06, 31.31], [-3.18, 0.27, 29.95], [-6.32, 5.39, 29.99], [-9.47, 2.39, 48.93], [-0.01, 3.4, 48.92], [-0.01, 5.08, 47.66], [-9.47, 0.71, 47.66], [-9.47, 3.57, 47.86], [-0.01, 2.22, 47.86], [-10.62, 4.74, 47.87], [-11.48, 1.05, 47.86], [-8.33, 4.74, 47.87], [-7.47, 1.05, 47.87], [-0.02, 3.16, 46.5], [-9.47, 2.63, 46.5], [-6.33, 5.51, 45.64], [-9.47, 0.27, 45.64], [-9.47, 2.2, 44.43], [-6.32, 3.59, 44.43], [-6.32, 0.62, 44.42], [-9.47, 5.17, 44.41], [-7.5, 1.72, 44.42], [-8.3, 4.07, 44.42], [-11.45, 1.71, 44.42], [-10.65, 4.08, 44.42], [-9.46, 0.25, 43.19], [-6.34, 5.54, 43.19], [-9.5, 2.57, 42.34], [-6.3, 3.22, 42.34], [-6.31, 5.15, 41.11], [-9.48, 0.64, 41.11], [-9.47, 3.6, 41.11], [-6.32, 2.19, 41.11], [-10.64, 4.7, 41.11], [-11.46, 1.09, 41.11], [-8.29, 4.69, 41.11], [-7.5, 1.09, 41.11], [-12.61, 3.22, 39.88], [-9.49, 2.57, 39.88], [-6.34, 5.54, 39.03], [-9.45, 0.25, 39.03], [-9.47, 2.17, 37.8], [-6.32, 3.61, 37.8], [-6.32, 0.63, 37.8], [-9.48, 5.16, 37.8], [-7.48, 1.73, 37.8], [-8.31, 4.06, 37.8], [-11.44, 1.72, 37.8], [-10.66, 4.07, 37.8], [-9.46, 0.25, 36.57], [-6.34, 5.54, 36.57], [-9.5, 2.57, 35.72], [-6.3, 3.22, 35.72], [-6.32, 5.15, 34.53], [-9.47, 0.63, 34.53], [-9.48, 3.6, 34.5], [-6.31, 2.18, 34.51], [-10.65, 4.69, 34.47], [-11.45, 1.09, 34.48], [-8.3, 4.69, 34.48], [-7.5, 1.1, 34.49], [-0.01, 3.21, 33.25], [-9.49, 2.55, 33.26], [-6.32, 5.56, 32.44], [-9.52, 0.26, 32.4], [-9.45, 2.16, 31.24], [-0.01, 3.61, 31.22], [-0.01, 0.62, 31.17], [-9.48, 5.16, 31.17], [-7.47, 1.72, 31.13], [-8.31, 4.05, 31.31], [-11.45, 1.73, 31.13], [-10.63, 4.03, 31.08], [-9.45, 0.27, 29.95], [-0.01, 5.48, 29.99]], "relaxed_positions_A": [[-8.4, 0.17, 7.37], [-8.4, 2.89, 7.07], [-6.3, 3.04, 8.96], [-6.3, 5.88, 9.2], [-8.41, 0.19, 11.49], [-8.41, 2.92, 11.41], [-6.31, 2.97, 13.44], [-6.31, 0.0, 13.44], [-8.41, 0.0, 15.54], [-8.41, 2.97, 15.54], [-6.31, 2.97, 17.64], [-6.31, 0.0, 17.64], [-8.41, 0.0, 19.75], [-8.41, 2.97, 19.75], [-6.31, 2.97, 21.85], [-6.31, 0.0, 21.85], [-8.37, 5.79, 23.91], [-8.39, 2.98, 23.95], [-6.31, 2.81, 26.05], [-6.31, 0.01, 25.97], [-8.41, 5.88, 28.05], [-8.48, 3.02, 28.23], [-4.2, 0.17, 7.37], [-4.2, 2.89, 7.07], [-2.1, 3.04, 8.96], [-2.1, 5.88, 9.2], [-4.2, 0.19, 11.49], [-4.2, 2.92, 11.41], [-2.1, 2.97, 13.44], [-2.1, 0.0, 13.44], [-4.2, 0.0, 15.54], [-4.2, 2.97, 15.54], [-2.1, 2.97, 17.64], [-2.1, 0.0, 17.64], [-4.2, 0.0, 19.75], [-4.2, 2.97, 19.75], [-2.1, 2.97, 21.85], [-2.1, 0.0, 21.85], [-4.24, 5.79, 23.91], [-4.23, 2.98, 23.95], [-2.15, 2.85, 26.19], [-2.19, 0.01, 26.08], [-4.2, 5.89, 28.06], [-4.14, 3.02, 28.23], [-12.61, 0.17, 7.37], [-12.61, 2.89, 7.07], [-10.51, 3.04, 8.96], [-10.51, 5.88, 9.2], [-12.61, 0.19, 11.49], [-0.0, 2.92, 11.41], [-10.51, 2.97, 13.44], [-10.51, 0.0, 13.44], [0.0, 0.0, 15.54], [0.0, 2.97, 15.54], [-10.51, 2.97, 17.64], [-10.51, 0.0, 17.64], [0.0, 0.0, 19.75], [0.0, 2.97, 19.75], [-10.51, 2.97, 21.85], [-10.51, 0.0, 21.85], [-12.61, 5.77, 23.8], [-0.0, 2.98, 23.93], [-10.46, 2.86, 26.19], [-10.42, 0.01, 26.07], [0.0, 5.7, 27.96], [-0.0, 2.93, 28.13], [-3.16, 2.39, 48.96], [-6.32, 3.4, 48.96], [-6.32, 5.08, 47.7], [-3.16, 0.71, 47.7], [-3.16, 3.57, 47.9], [-6.32, 2.23, 47.9], [-4.31, 4.74, 47.9], [-5.17, 1.06, 47.9], [-2.02, 4.74, 47.9], [-1.16, 1.06, 47.9], [-6.32, 3.16, 46.53], [-3.16, 2.63, 46.53], [-0.02, 5.52, 45.68], [-3.16, 0.28, 45.68], [-3.17, 2.2, 44.47], [-0.01, 3.6, 44.47], [-0.02, 0.63, 44.45], [-3.16, 5.17, 44.45], [-1.19, 1.72, 44.46], [-1.99, 4.07, 44.45], [-5.14, 1.72, 44.45], [-4.34, 4.08, 44.46], [-3.15, 0.25, 43.23], [-0.03, 5.54, 43.23], [-3.19, 2.57, 42.38], [-12.6, 3.23, 42.38], [-0.01, 5.15, 41.15], [-3.17, 0.64, 41.15], [-3.16, 3.6, 41.15], [-0.01, 2.19, 41.15], [-4.33, 4.71, 41.15], [-5.15, 1.09, 41.15], [-1.98, 4.7, 41.15], [-1.2, 1.1, 41.15], [-6.3, 3.23, 39.92], [-3.18, 2.57, 39.92], [-0.04, 5.54, 39.07], [-3.14, 0.25, 39.07], [-3.16, 2.18, 37.84], [-0.02, 3.62, 37.84], [-0.01, 0.63, 37.84], [-3.17, 5.17, 37.84], [-1.18, 1.73, 37.84], [-2.0, 4.06, 37.84], [-5.13, 1.72, 37.84], [-4.35, 4.07, 37.84], [-3.15, 0.25, 36.61], [-0.03, 5.54, 36.61], [-3.19, 2.57, 35.76], [-12.6, 3.23, 35.76], [-0.01, 5.16, 34.54], [-3.16, 0.64, 34.53], [-3.17, 3.6, 34.53], [-0.01, 2.19, 34.53], [-4.34, 4.7, 34.52], [-5.14, 1.09, 34.53], [-1.98, 4.69, 34.53], [-1.19, 1.1, 34.54], [-6.32, 3.24, 33.31], [-3.16, 2.55, 33.3], [-0.02, 5.55, 32.46], [-3.12, 0.25, 32.45], [-3.18, 2.16, 31.23], [-6.32, 3.64, 31.28], [-6.32, 0.59, 31.18], [-3.16, 5.17, 31.2], [-1.18, 1.74, 31.19], [-2.0, 4.03, 31.11], [-5.16, 1.73, 31.19], [-4.33, 4.06, 31.35], [-3.17, 0.31, 30.01], [-6.32, 5.4, 30.04], [-9.47, 2.39, 48.96], [-0.01, 3.4, 48.96], [-0.01, 5.08, 47.7], [-9.47, 0.71, 47.7], [-9.47, 3.57, 47.9], [-0.01, 2.23, 47.9], [-10.62, 4.74, 47.9], [-11.48, 1.06, 47.9], [-8.32, 4.74, 47.9], [-7.46, 1.06, 47.9], [-0.01, 3.16, 46.53], [-9.47, 2.63, 46.53], [-6.32, 5.52, 45.68], [-9.47, 0.28, 45.68], [-9.47, 2.2, 44.47], [-6.32, 3.6, 44.47], [-6.32, 0.63, 44.45], [-9.47, 5.17, 44.45], [-7.49, 1.72, 44.46], [-8.29, 4.07, 44.45], [-11.44, 1.72, 44.45], [-10.65, 4.08, 44.46], [-9.45, 0.25, 43.23], [-6.34, 5.54, 43.23], [-9.49, 2.57, 42.38], [-6.29, 3.23, 42.38], [-6.31, 5.15, 41.15], [-9.47, 0.64, 41.15], [-9.47, 3.6, 41.15], [-6.32, 2.19, 41.15], [-10.63, 4.71, 41.15], [-11.46, 1.09, 41.15], [-8.29, 4.7, 41.15], [-7.5, 1.1, 41.15], [-12.61, 3.23, 39.92], [-9.49, 2.57, 39.92], [-6.34, 5.54, 39.07], [-9.45, 0.25, 39.07], [-9.46, 2.18, 37.84], [-6.32, 3.62, 37.84], [-6.31, 0.63, 37.84], [-9.47, 5.17, 37.84], [-7.48, 1.73, 37.84], [-8.31, 4.06, 37.84], [-11.44, 1.72, 37.84], [-10.65, 4.07, 37.84], [-9.45, 0.25, 36.61], [-6.34, 5.54, 36.61], [-9.49, 2.57, 35.76], [-6.29, 3.23, 35.76], [-6.32, 5.16, 34.53], [-9.47, 0.64, 34.53], [-9.47, 3.6, 34.53], [-6.31, 2.19, 34.54], [-10.65, 4.7, 34.52], [-11.45, 1.09, 34.53], [-8.29, 4.69, 34.53], [-7.5, 1.11, 34.54], [-0.01, 3.23, 33.29], [-9.48, 2.55, 33.3], [-6.32, 5.57, 32.48], [-9.51, 0.25, 32.45], [-9.45, 2.16, 31.23], [-0.01, 3.62, 31.23], [-0.01, 0.63, 31.21], [-9.47, 5.17, 31.2], [-7.47, 1.73, 31.19], [-8.3, 4.06, 31.34], [-11.45, 1.74, 31.2], [-10.63, 4.03, 31.12], [-9.46, 0.31, 30.01], [-0.01, 5.48, 30.03]], "largest_force_eV_per_A": 0.041}, "notes_on_the_results": {"warnings": ["In the slab of HfSiO₄, the elements' potentials have shifted from the bulk's by amounts that differ by 0.34 eV, and their mean places its edges."]}, "run_times": ["structure search with the learned potential PET-MAD and D3 (210 atoms): 676 s on 16 vCPUs (AMD EPYC).", "r²SCAN+rVV10 potentials and edges of a bulk crystal in our DFT code, 2 runs (2 to 12 atoms): 3 to 7 s each on 16 vCPUs (AMD EPYC).", "HSE06 band edges of a bulk crystal in our DFT code, 2 runs (2 to 12 atoms): 5 to 29 s each on 16 vCPUs (AMD EPYC, Intel Xeon).", "r²SCAN+rVV10 relaxation of a slab in our DFT code, 3 runs (66 to 210 atoms): 161 to 1,494 s each on 16 vCPUs (AMD EPYC, Intel Xeon).", "r²SCAN+rVV10 single point of a slab in our DFT code, 3 runs (66 to 210 atoms): 63 to 329 s each on 16 vCPUs (AMD EPYC, Intel Xeon)."]}